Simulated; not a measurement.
{"series": "Pairs of an interstitial F with a defect on a site of Si in α-quartz, at the charge -1", "what_changes": "the partner", "about": "These values are gathered from the members' own records, and the series may have further members that aren't given here. A pair of members is compared in the methods that have both. The methods disagree on it if two put it in opposite orders, each by more than any stated margin, and it's otherwise too close to tell if one is within that margin. Signs are counted likewise. A percentage is null where the mean size is within the margin. Agreement between methods doesn't show that they're right.", "quantities": [{"quantity": "the relaxation volume with the Fermi level tied to the valence band's edge, in Å³", "methods_and_checks": ["Plane-wave PAW DFT, from supercells' stresses, with each method on its own lattice. Against measurements, and as a share of their mean size, HSE06 missed the volumes of 12 dopants in Si, Ge, GaAs and diamond by 20% on average, the pressure shifts of 16 levels in Si, Ge, GaAs and InP by 19%, and the traceless dipoles of 6 defects in Si and diamond by 26%, with every clear sign right. Most of those levels' shifts are largely the band's own. No other host was checked, and so no oxide or nitride."], "members": [{"member": "Al on a site of Si", "note": "This volume may depend on the supercell."}, {"member": "B on a site of Si", "note": "This volume may depend on the supercell."}, {"member": "Ge on a site of Si", "note": "This volume may depend on the supercell."}, {"member": "Hf on a site of Si", "HSE06": 49.5, "DD-r²SCAN": 46.1, "r²SCAN": 43.3}, {"member": "Sn on a site of Si", "note": "This volume may depend on the supercell."}, {"member": "Zr on a site of Si", "note": "This volume may depend on the supercell."}]}]}